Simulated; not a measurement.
{"material": "Fd-3m ScNi₂(100) on Pnma Mg₂SiO₄(010)", "family": "metals on semiconductors and insulators", "design": {"substrate": "Mg2SiO4", "film": "ScNi2", "fit": 1}, "method": "One abrupt interface between two stoichiometric slabs in vacuum, at 0 K, with the film strained to the substrate. Indices are on the axes of each space group's standard setting. Each crystal was relaxed beforehand in r²SCAN+rVV10 in VASP. The learned potential PET-MAD ranked its faces and endings, and with D3 chose the arrangement, and but for magnetic metals and some other magnets set the film's thinning and inner displacements and each slab's far face, which DFT holds as they are. r²SCAN+rVV10 in our DFT code (PAW, 480 eV, dipole correction) relaxed up to 6 Å on each side of the interface, and the same atoms of each slab alone, for up to three pairs of endings. The values are those of the pair with the highest work of separation less the cost of its two cuts, which is the potential's less what the bare slabs gain in DFT. Band edges are those of the unstrained bulk crystals in HSE06, plus any spin–orbit shift from r²SCAN in VASP, lined up by the atoms' potentials in each slab's middle, and followed to the interface along any field there.", "check_against_measurements": {"summary": "The barriers were compared with published measurements on 249 pairs, whatever face was measured and with a pair's two barriers related by its measured gap, and were 0.45 eV off for electrons and 0.53 for holes (root mean square), with the largest misses on wide gaps. Their differences between two substrates under one metal beat predicting none, though for electrons only narrowly without the gaps of over 5 eV, but those between two metals on one substrate didn't: they were 0.44 eV off against 0.38, though 70% of those measured at 0.2 eV or more had the right sign. The works were compared with those of 62 pairs, mostly from liquid drops on ceramics or glass and then raised by 28% (the median by which the solid metals' calculated surface energies exceed their liquids' measured surface tensions), and were 0.76 J/m² too high on average, most of all on nitrides, SiC and diamond, and their differences were worse than predicting none (1.04 against 0.54 J/m²). The dipole is unchecked. Where two metals' barriers were calculated to differ by 0.65 eV or more, the measured difference was typically a third of that, so a ranking of metals is the calculation's, and may not hold in real contacts. The 25 electron barriers that were calculated at 0.6 eV or less, with 1.5 eV or more for holes, were 0.5 eV too low on average. About a fifth of the library was added after this comparison: most of its magnets, ordered alloys and semimetals, every crystal of over 24 atoms, and those with Pr, Nd or a noble gas. Eleven electron barriers with those metals, seven of them Cr's, were then 0.77 eV off, or 0.43 without Cr on BN, which was 2.2 eV too low. Three more were stopped unfinished.", "properties": {"electron barrier": {"bar": "missed, with an error in a change of substrate of 0.63 eV, against a bar of 0.40 and 1.31 for predicting no change", "least_change_taken_as_resolved": "0.65 eV"}, "hole barrier": {"bar": "missed, with an error in a change of substrate of 0.80 eV, against a bar of 0.40 and 1.71 for predicting no change", "least_change_taken_as_resolved": "0.8 eV"}}, "failed": {"a barrier's change between two metals on one substrate": "an error of 0.44 eV, against a bar of 0.40 and 0.38 for predicting no change", "work of separation": "an error in a change of 1.04 J/m², against a bar of 0.45 and 0.54 for predicting no change"}}, "known_limit": "Against measurements of liquid metals on crystals with a gap, this method's works of separation did worse than predicting no change. They are those of ideal, clean faces, and can be many times the measured ones, above all on diamond, SiC and nitrides.", "warnings": ["Only those faces of Mg₂SiO₄ that have small cells were tried, so it may have one of lower energy.", "Nothing tests how far the two crystals would react in time, or whether this interface could be grown. Other faces, endings or oxygen contents can give very different values."], "caution": "Some of these results are doubtful; see the notes after them.", "substrate": {"formula": "Mg2SiO4", "space_group": "Pnma", "lattice_lengths_A": [10.116, 5.941, 4.739], "face": "(010)", "cells_in_the_ending": 1, "outer_planes_before_relaxing": "MgO₂, Mg₂Si₂O₄ at 1.5 Å, Mg₂O₂ at 2.9 Å (the cut goes through a plane of Mg₂O₄, and leaves it partly filled, with MgO₂)", "on_the_relaxed_bare_face": "each element's outermost atom lies at a depth of 0.0 Å for O, 0.2 Å for Mg and 1.3 Å for Si", "hse06_gap_eV": 6.78, "r2scan_rvv10_gap_without_spin_orbit_coupling_eV": 5.67, "spin_orbit_coupling_included": false, "bare_ionisation_energy_eV": 7.77, "bare_electron_affinity_eV": 0.99}, "film": {"formula": "ScNi2", "space_group": "Fd-3m", "lattice_lengths_A": [6.838, 6.838, 6.838], "face": "(100)", "cells_in_the_ending": 1, "outer_planes_before_relaxing": "Sc, Ni₂ at 0.9 Å, Sc at 1.7 Å, Ni₂ at 2.6 Å", "on_the_relaxed_bare_face": "each element's outermost atom lies at a depth of 0.0 Å for Sc and 0.8 Å for Ni", "note": "The lattice lengths are the unstrained crystal's, and the bare levels the strained film's.", "bare_work_function_eV": 3.42}, "fit": "2 cells of ScNi₂(100) on 1 of Mg₂SiO₄(010), with [011] along [001], in 47.9 Å² and 140 atoms; the film is strained by +4.6% and −2.0% in the plane and −1.2% along its normal", "values": {"electron_barrier_eV": 2.12, "hole_barrier_eV": 4.66, "work_of_separation_J_per_m2": 2.2, "shortest_distance_across_A": 1.96, "interface_dipole_eV": 0.31}, "standard_errors": {}, "definitions": {"electron_barrier_eV": "The substrate's conduction edge less the Fermi level.", "hole_barrier_eV": "The Fermi level less the substrate's valence edge.", "work_of_separation_J_per_m2": "The energy to part the interface into two relaxed slabs, with the film still strained.", "shortest_distance_across_A": "The shortest distance between an atom of the substrate and one of the film.", "interface_dipole_eV": "How far joining raises the film's levels against the substrate's, from where a common vacuum level puts them."}, "search": ["the learned potential PET-MAD, with D3's dispersion, relaxed 32 placings of 3 pairs of endings, and has a work of separation of 2.26 J/m² for this one", "Mg₂SiO₄ ends, before relaxing and in one cell of its face, in MgO₂, Mg₂Si₂O₄ at 1.5 Å, Mg₂O₂ at 2.9 Å (the cut goes through a plane of Mg₂O₄, and leaves it partly filled, with MgO₂)", "ScNi₂ ends, before relaxing and in one cell of its face, in Sc, Ni₂ at 0.9 Å, Sc at 1.7 Å, Ni₂ at 2.6 Å"], "other_endings": ["in the same DFT with ScNi₂ ending in Ni₂, Sc at 0.9 Å, Ni₂ at 1.7 Å, Sc at 2.6 Å, which ranks 0.19 J/m² behind: electron barrier 2.24 eV, hole barrier 4.54 eV, dipole +1.10 eV and work of separation 1.99 J/m², with a bare work function of 4.32 eV for ScNi₂ and Sc–O nearest across (its joined cell's furthest atom, of Sc, moved 0.34 Å)", "in the same DFT with ScNi₂ ending in Ni, Sc at 0.9 Å, Ni₂ at 1.7 Å, Sc at 2.6 Å (the cut goes through a plane of Ni₂, and leaves it partly filled, with Ni), which ranks 0.25 J/m² behind: electron barrier 2.11 eV, hole barrier 4.67 eV, dipole +0.77 eV and work of separation 2.16 J/m², with a bare work function of 3.87 eV for ScNi₂ and Sc–O nearest across (its joined cell's furthest atom, of Ni, moved 0.61 Å)"], "bonding": "shortest distance across 1.96 Å (Sc–O, the film's atom first); contacts within 1.17 times their covalent radii and 0.7 Å of both atoms' shortest: Sc–O 4.2 per nm² at 1.96–2.05 Å, Ni–Mg 4.2 per nm² at 2.62–2.71 Å", "structure": {"cell_A": [[4.739, 0.0, 0.0], [0.0, 10.116, 0.0], [0.0, 0.0, 46.08]], "symbols": "Mg O O Mg Mg Si Si O O O O O O Mg Mg O O Mg Mg Si Si O O O O O O Mg Mg O O Mg Mg Si Si O O O O O O Mg Mg O O Mg Mg Si Si O O O O O O Mg Mg O O Mg Mg Si Si O O O O O O Mg Mg O O Mg Mg Si Si O O O O O O Mg Mg O O Mg Mg Si Si O O O O O O Mg Ni Ni Sc Ni Ni Sc Ni Ni Sc Ni Ni Sc Ni Ni Sc Ni Ni Sc Ni Ni Sc Ni Ni Sc Ni Ni Sc Ni Ni Sc Ni Ni Sc Ni Ni Sc Ni Ni Sc Ni Ni Sc", "substrate_atoms": 98, "positions_from_the_learned_potential_A": [[2.09, 5.65, 6.72], [1.82, 7.7, 6.88], [1.06, 3.77, 6.58], [0.11, 7.46, 8.3], [2.24, 2.26, 7.97], [2.21, 9.01, 7.84], [0.25, 4.17, 7.9], [0.85, 5.67, 8.21], [1.59, 0.41, 7.68], [3.81, 9.07, 7.96], [3.36, 4.26, 7.84], [0.95, 3.33, 9.15], [1.42, 8.57, 9.27], [0.12, 0.09, 9.21], [2.31, 5.0, 9.49], [3.62, 6.71, 9.68], [3.43, 1.7, 9.58], [0.03, 2.77, 10.92], [2.36, 7.91, 10.91], [2.75, 0.95, 10.88], [4.37, 5.99, 10.94], [3.67, 4.49, 10.92], [3.48, 9.59, 10.9], [1.13, 0.96, 10.87], [1.24, 5.96, 10.95], [3.43, 1.65, 12.22], [3.68, 6.71, 12.22], [2.37, 5.06, 12.4], [0.0, 0.0, 12.4], [1.31, 8.46, 12.59], [1.06, 3.4, 12.59], [4.7, 7.32, 13.89], [2.41, 2.26, 13.89], [2.02, 9.16, 13.89], [0.35, 4.11, 13.89], [1.05, 5.61, 13.89], [1.32, 0.55, 13.89], [3.64, 9.19, 13.89], [3.47, 4.13, 13.89], [1.06, 3.4, 15.19], [1.31, 8.46, 15.19], [0.0, 0.0, 15.37], [2.37, 5.06, 15.37], [3.68, 6.71, 15.56], [3.43, 1.65, 15.56], [0.04, 2.8, 16.86], [2.33, 7.85, 16.86], [2.72, 0.95, 16.86], [4.39, 6.01, 16.86], [3.69, 4.51, 16.86], [3.42, 9.57, 16.86], [1.1, 0.93, 16.86], [1.27, 5.98, 16.86], [3.43, 1.65, 18.16], [3.68, 6.71, 18.16], [2.37, 5.06, 18.34], [0.0, 0.0, 18.34], [1.31, 8.46, 18.53], [1.06, 3.4, 18.53], [4.7, 7.32, 19.83], [2.41, 2.26, 19.83], [2.02, 9.16, 19.83], [0.35, 4.11, 19.83], [1.05, 5.61, 19.83], [1.32, 0.55, 19.83], [3.64, 9.19, 19.83], [3.47, 4.13, 19.83], [1.06, 3.4, 21.13], [1.31, 8.46, 21.13], [0.0, 0.0, 21.31], [2.37, 5.06, 21.31], [3.68, 6.71, 21.5], [3.43, 1.65, 21.5], [0.03, 2.79, 22.76], [2.32, 7.89, 22.8], [2.73, 0.95, 22.8], [4.38, 5.99, 22.79], [3.67, 4.5, 22.81], [3.44, 9.58, 22.81], [1.12, 0.96, 22.83], [1.25, 5.99, 22.83], [3.46, 1.69, 24.08], [3.67, 6.67, 24.1], [2.34, 5.1, 24.33], [0.0, 0.03, 24.42], [1.31, 8.51, 24.44], [1.02, 3.48, 24.45], [0.04, 7.4, 25.59], [2.29, 2.26, 25.56], [2.06, 9.15, 25.8], [0.29, 4.09, 25.79], [0.97, 5.58, 25.94], [1.46, 0.54, 25.82], [3.65, 9.05, 25.73], [3.42, 4.08, 25.85], [1.03, 3.21, 26.96], [1.37, 8.2, 26.94], [2.43, 4.84, 27.51], [0.87, 8.89, 39.51], [0.87, 1.14, 39.5], [3.24, 10.07, 38.98], [4.43, 2.48, 37.99], [2.06, 2.48, 37.99], [0.87, 10.07, 37.18], [3.24, 1.2, 36.35], [3.25, 8.82, 36.35], [0.88, 2.48, 35.56], [2.06, 10.07, 34.67], [4.43, 10.07, 34.67], [3.24, 2.5, 33.81], [0.88, 8.79, 32.99], [0.87, 1.22, 33.01], [3.25, 10.07, 32.23], [4.41, 2.5, 31.32], [2.03, 2.49, 31.31], [0.88, 10.1, 30.58], [3.2, 1.21, 29.69], [3.29, 8.97, 29.78], [0.75, 2.43, 28.81], [0.87, 3.83, 39.51], [0.87, 6.19, 39.5], [3.24, 5.01, 38.98], [4.43, 7.54, 37.99], [2.06, 7.54, 37.99], [0.87, 5.01, 37.18], [3.24, 6.26, 36.35], [3.25, 3.76, 36.35], [0.88, 7.54, 35.56], [2.06, 5.01, 34.67], [4.43, 5.01, 34.67], [3.25, 7.53, 33.8], [0.87, 3.75, 32.99], [0.89, 6.27, 32.98], [3.25, 5.03, 32.2], [4.48, 7.51, 31.25], [2.11, 7.53, 31.3], [0.87, 5.06, 30.46], [3.27, 6.3, 29.55], [3.22, 3.82, 29.73], [1.05, 7.64, 28.79]], "relaxed_positions_A": [[2.09, 5.65, 6.72], [1.82, 7.7, 6.88], [1.06, 3.77, 6.58], [0.11, 7.46, 8.3], [2.24, 2.26, 7.97], [2.21, 9.01, 7.84], [0.25, 4.17, 7.9], [0.85, 5.67, 8.21], [1.59, 0.41, 7.68], [3.81, 9.07, 7.96], [3.36, 4.26, 7.84], [0.95, 3.33, 9.15], [1.42, 8.57, 9.27], [0.12, 0.09, 9.21], [2.31, 5.0, 9.49], [3.62, 6.71, 9.68], [3.43, 1.7, 9.58], [0.03, 2.77, 10.92], [2.36, 7.91, 10.91], [2.75, 0.95, 10.88], [4.37, 5.99, 10.94], [3.67, 4.49, 10.92], [3.48, 9.59, 10.9], [1.13, 0.96, 10.87], [1.24, 5.96, 10.95], [3.43, 1.65, 12.22], [3.68, 6.71, 12.22], [2.37, 5.06, 12.4], [0.0, 0.0, 12.4], [1.31, 8.46, 12.59], [1.06, 3.4, 12.59], [4.7, 7.32, 13.89], [2.41, 2.26, 13.89], [2.02, 9.16, 13.89], [0.35, 4.11, 13.89], [1.05, 5.61, 13.89], [1.32, 0.55, 13.89], [3.64, 9.19, 13.89], [3.47, 4.13, 13.89], [1.06, 3.4, 15.19], [1.31, 8.46, 15.19], [0.0, 0.0, 15.37], [2.37, 5.06, 15.37], [3.68, 6.71, 15.56], [3.43, 1.65, 15.56], [0.04, 2.8, 16.86], [2.33, 7.85, 16.86], [2.72, 0.95, 16.86], [4.39, 6.01, 16.86], [3.69, 4.51, 16.86], [3.42, 9.57, 16.86], [1.1, 0.93, 16.86], [1.27, 5.98, 16.86], [3.43, 1.65, 18.16], [3.68, 6.71, 18.16], [2.37, 5.06, 18.34], [0.0, 0.0, 18.34], [1.31, 8.46, 18.53], [1.06, 3.4, 18.53], [4.7, 7.32, 19.83], [2.41, 2.26, 19.83], [2.02, 9.16, 19.83], [0.35, 4.11, 19.83], [1.05, 5.61, 19.83], [1.32, 0.55, 19.83], [3.64, 9.19, 19.83], [3.47, 4.13, 19.83], [1.06, 3.4, 21.13], [1.31, 8.46, 21.13], [0.0, 0.0, 21.31], [2.37, 5.06, 21.31], [3.68, 6.71, 21.5], [3.43, 1.65, 21.5], [0.03, 2.79, 22.77], [2.33, 7.89, 22.81], [2.73, 0.94, 22.8], [4.37, 5.99, 22.79], [3.66, 4.5, 22.8], [3.44, 9.58, 22.81], [1.12, 0.95, 22.82], [1.25, 5.98, 22.82], [3.46, 1.69, 24.08], [3.66, 6.66, 24.1], [2.34, 5.09, 24.33], [0.0, 0.03, 24.43], [1.31, 8.51, 24.44], [1.01, 3.47, 24.46], [0.05, 7.4, 25.58], [2.29, 2.26, 25.57], [2.06, 9.15, 25.8], [0.29, 4.09, 25.8], [0.99, 5.57, 25.92], [1.46, 0.54, 25.81], [3.65, 9.04, 25.73], [3.41, 4.08, 25.86], [1.02, 3.22, 26.98], [1.39, 8.18, 26.94], [2.37, 4.9, 27.51], [0.87, 8.93, 39.58], [0.87, 1.18, 39.58], [3.24, 10.11, 39.05], [4.43, 2.52, 38.06], [2.06, 2.52, 38.06], [0.87, 10.11, 37.25], [3.24, 1.24, 36.43], [3.24, 8.86, 36.43], [0.87, 2.52, 35.63], [2.06, 10.11, 34.75], [4.43, 10.11, 34.75], [3.24, 2.54, 33.87], [0.88, 8.83, 33.07], [0.87, 1.28, 33.09], [3.25, 10.11, 32.3], [4.39, 2.55, 31.38], [2.0, 2.55, 31.34], [0.88, 10.14, 30.69], [3.2, 1.21, 29.79], [3.3, 8.99, 29.84], [0.7, 2.45, 28.86], [0.87, 3.87, 39.58], [0.87, 6.23, 39.58], [3.24, 5.06, 39.05], [4.43, 7.58, 38.06], [2.06, 7.58, 38.06], [0.87, 5.05, 37.25], [3.24, 6.3, 36.43], [3.24, 3.8, 36.43], [0.87, 7.58, 35.63], [2.06, 5.05, 34.75], [4.43, 5.05, 34.75], [3.25, 7.57, 33.87], [0.87, 3.79, 33.06], [0.88, 6.32, 33.06], [3.24, 5.05, 32.25], [4.5, 7.54, 31.3], [2.12, 7.57, 31.37], [0.86, 5.09, 30.5], [3.24, 6.29, 29.66], [3.2, 3.85, 29.75], [1.12, 7.77, 28.84]], "largest_force_eV_per_A": 0.048}, "notes_on_the_results": {"warnings": ["Mg₂SiO₄'s bare levels, and so the dipole, are those of its partly filled plane, and may be far from a real surface's. So may the line-up, where the crystals hardly bond."]}, "run_times": ["structure search with the learned potential PET-MAD and D3 (140 atoms): 321 s on 16 vCPUs (Intel Xeon).", "r²SCAN+rVV10 potentials and edges of a bulk crystal in our DFT code (28 atoms): 7 s on 16 vCPUs (Intel Xeon).", "HSE06 band edges of a bulk crystal in our DFT code (28 atoms): 14 s on 16 vCPUs (Intel Xeon).", "r²SCAN+rVV10 relaxation of a slab in our DFT code, 7 runs (42 to 140 atoms): 39 to 386 s each on 16 vCPUs (AMD EPYC, Intel Xeon).", "r²SCAN+rVV10 single point of a slab in our DFT code, 7 runs (42 to 140 atoms): 32 to 487 s each on 16 vCPUs (AMD EPYC, Intel Xeon)."]}